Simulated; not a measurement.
{"material": "Fm-3m TiC(100) on P-3m1 HfS₂(0001)", "family": "metals on semiconductors and insulators", "design": {"substrate": "HfS2", "film": "TiC", "fit": 1}, "method": "One abrupt interface between two stoichiometric slabs in vacuum, at 0 K, with the film strained to the substrate. Indices are on the axes of each space group's standard setting. Each crystal was relaxed beforehand in r²SCAN+rVV10 in VASP. The learned potential PET-MAD ranked its faces and endings, and with D3 chose the arrangement, and but for magnetic metals and some other magnets set the film's thinning and inner displacements and each slab's far face, which DFT holds as they are. r²SCAN+rVV10 in our DFT code (PAW, 480 eV, dipole correction) relaxed up to 6 Å on each side of the interface, and the same atoms of each slab alone, for up to three pairs of endings. The values are those of the pair with the highest work of separation less the cost of its two cuts, which is the potential's less what the bare slabs gain in DFT. Band edges are those of the unstrained bulk crystals in HSE06, plus any spin–orbit shift from r²SCAN in VASP, lined up by the atoms' potentials in each slab's middle, and followed to the interface along any field there.", "check_against_measurements": {"summary": "The barriers were compared with published measurements on 249 pairs, whatever face was measured and with a pair's two barriers related by its measured gap, and were 0.45 eV off for electrons and 0.53 for holes (root mean square), with the largest misses on wide gaps. Their differences between two substrates under one metal beat predicting none, though for electrons only narrowly without the gaps of over 5 eV, but those between two metals on one substrate didn't: they were 0.44 eV off against 0.38, though 70% of those measured at 0.2 eV or more had the right sign. The works were compared with those of 62 pairs, mostly from liquid drops on ceramics or glass and then raised by 28% (the median by which the solid metals' calculated surface energies exceed their liquids' measured surface tensions), and were 0.76 J/m² too high on average, most of all on nitrides, SiC and diamond, and their differences were worse than predicting none (1.04 against 0.54 J/m²). The dipole is unchecked. Where two metals' barriers were calculated to differ by 0.65 eV or more, the measured difference was typically a third of that, so a ranking of metals is the calculation's, and may not hold in real contacts. The 25 electron barriers that were calculated at 0.6 eV or less, with 1.5 eV or more for holes, were 0.5 eV too low on average. About a fifth of the library was added after this comparison: most of its magnets, ordered alloys and semimetals, every crystal of over 24 atoms, and those with Pr, Nd or a noble gas. Eleven electron barriers with those metals, seven of them Cr's, were then 0.77 eV off, or 0.43 without Cr on BN, which was 2.2 eV too low. Three more were stopped unfinished.", "properties": {"electron barrier": {"bar": "missed, with an error in a change of substrate of 0.63 eV, against a bar of 0.40 and 1.31 for predicting no change", "least_change_taken_as_resolved": "0.65 eV"}, "hole barrier": {"bar": "missed, with an error in a change of substrate of 0.80 eV, against a bar of 0.40 and 1.71 for predicting no change", "least_change_taken_as_resolved": "0.8 eV"}}, "failed": {"a barrier's change between two metals on one substrate": "an error of 0.44 eV, against a bar of 0.40 and 0.38 for predicting no change", "work of separation": "an error in a change of 1.04 J/m², against a bar of 0.45 and 0.54 for predicting no change"}}, "warnings": ["Nothing tests how far the two crystals would react in time, or whether this interface could be grown. Other faces, endings or oxygen contents can give very different values."], "caution": "Some of these results are doubtful; see the notes after them.", "substrate": {"formula": "HfS2", "space_group": "P-3m1", "lattice_lengths_A": [3.63, 3.63, 5.885], "face": "(0001)", "cells_in_the_ending": 1, "outer_planes_before_relaxing": "S, Hf at 1.4 Å, S at 2.9 Å", "on_the_relaxed_bare_face": "each element's outermost atom lies at a depth of 0.0 Å for S and 1.4 Å for Hf", "hse06_gap_eV": 1.85, "r2scan_rvv10_gap_without_spin_orbit_coupling_eV": 1.33, "spin_orbit_coupling_included": true, "bare_ionisation_energy_eV": 6.81, "bare_electron_affinity_eV": 4.96}, "film": {"formula": "TiC", "space_group": "Fm-3m", "lattice_lengths_A": [4.326, 4.326, 4.326], "face": "(100)", "cells_in_the_ending": 1, "outer_planes_before_relaxing": "TiC, TiC at 2.2 Å", "on_the_relaxed_bare_face": "each element's outermost atom lies at a depth of 0.0 Å for C and 0.1 Å for Ti", "note": "The lattice lengths are the unstrained crystal's, and the bare levels the strained film's.", "bare_work_function_eV": 4.62}, "fit": "6 cells of TiC(100) on 5 of HfS₂(0001), with [01-1] along [1-100], in 57.1 Å² and 132 atoms; the film is strained by +2.8% and −1.1% in the plane and −0.2% along its normal", "values": {"electron_barrier_eV": 0.25, "hole_barrier_eV": 1.6, "work_of_separation_J_per_m2": 0.55, "shortest_distance_across_A": 2.81, "interface_dipole_eV": -0.59}, "standard_errors": {"electron_barrier_eV": 0.2, "hole_barrier_eV": 0.2, "interface_dipole_eV": 0.2}, "definitions": {"electron_barrier_eV": "The substrate's conduction edge less the Fermi level.", "hole_barrier_eV": "The Fermi level less the substrate's valence edge.", "work_of_separation_J_per_m2": "The energy to part the interface into two relaxed slabs, with the film still strained.", "shortest_distance_across_A": "The shortest distance between an atom of the substrate and one of the film.", "interface_dipole_eV": "How far joining raises the film's levels against the substrate's, from where a common vacuum level puts them.", "standard_errors": "Rough allowances for tied endings, a field in a slab, charge in r²SCAN's bands or a semimetal's gap on the k-mesh. They aren't statistical, and leave out the method's own error."}, "search": ["the learned potential PET-MAD, with D3's dispersion, relaxed 32 placings, and has a work of separation of 0.82 J/m² for this one", "HfS₂ ends, before relaxing and in one cell of its face, in S, Hf at 1.4 Å, S at 2.9 Å", "TiC ends, before relaxing and in one cell of its face, in TiC, TiC at 2.2 Å"], "other_endings": [], "bonding": "shortest distance across 2.81 Å (Ti–S, the film's atom first); contacts within 1.17 times their covalent radii and 0.7 Å of both atoms' shortest: Ti–S 7.0 per nm² at 2.81–2.97 Å", "structure": {"cell_A": [[0.0, 6.287, 0.0], [-9.075, -3.144, 0.0], [0.0, 0.0, 48.0]], "symbols": "S Hf S S Hf S S Hf S S Hf S S Hf S S Hf S S Hf S S Hf S S Hf S S Hf S S Hf S S Hf S S Hf S S Hf S S Hf S S Hf S S Hf S S Hf S S Hf S S Hf S Ti C Ti C Ti C Ti C Ti C Ti C Ti C Ti C Ti C Ti C Ti C Ti C Ti C Ti C Ti C Ti C Ti C Ti C Ti C Ti C Ti C Ti C Ti C Ti C Ti C Ti C Ti C Ti C Ti C Ti C Ti C Ti C Ti C Ti C Ti C Ti C", "substrate_atoms": 60, "positions_from_the_learned_potential_A": [[-5.45, 1.04, 7.0], [-7.27, -0.01, 8.44], [-7.26, 2.09, 9.87], [-5.44, 1.05, 12.88], [-7.26, 0.0, 14.32], [-7.26, 2.1, 15.76], [-5.44, 1.05, 18.77], [-7.26, 0.0, 20.21], [-7.26, 2.1, 21.64], [-5.45, 1.04, 24.59], [-7.26, 0.01, 26.01], [-7.29, 2.1, 27.49], [-1.82, 1.04, 7.0], [-3.64, -0.01, 8.44], [-3.63, 2.09, 9.87], [-1.81, 1.05, 12.88], [-3.63, 0.0, 14.32], [-3.63, 2.1, 15.76], [-1.81, 1.05, 18.77], [-3.63, 0.0, 20.21], [-3.63, 2.1, 21.64], [-1.82, 1.06, 24.59], [-3.63, 0.0, 26.0], [-3.67, 2.09, 27.48], [-3.63, 4.18, 7.0], [-5.45, 3.13, 8.44], [-5.45, -1.06, 9.87], [-3.63, 4.19, 12.88], [-5.44, 3.14, 14.32], [-5.44, -1.05, 15.76], [-3.63, 4.19, 18.77], [-5.44, 3.14, 20.21], [-5.44, -1.05, 21.64], [-3.62, 4.19, 24.59], [-5.44, 3.14, 26.0], [-5.4, -1.05, 27.48], [-7.26, -2.1, 7.0], [-0.01, 6.27, 8.44], [-0.0, 2.09, 9.87], [-7.26, -2.1, 12.88], [0.0, 0.0, 14.32], [-0.0, 2.1, 15.76], [-7.26, -2.1, 18.77], [0.0, 0.0, 20.21], [-0.0, 2.1, 21.64], [-7.25, -2.08, 24.59], [-9.07, -3.14, 25.98], [-9.07, -1.05, 27.47], [-0.0, 4.18, 7.0], [-1.82, 3.13, 8.44], [-1.82, 5.23, 9.87], [-0.0, 4.19, 12.88], [-1.81, 3.14, 14.32], [-1.81, 5.24, 15.76], [-0.0, 4.19, 18.77], [-1.81, 3.14, 20.21], [-1.81, 5.24, 21.64], [-9.07, 1.04, 24.58], [-1.81, 3.15, 26.01], [-1.78, 5.24, 27.49], [-9.06, 0.53, 40.9], [-7.55, -1.04, 41.0], [-7.55, -1.04, 38.82], [-9.06, 0.53, 38.83], [-9.06, 0.53, 36.68], [-7.55, -1.04, 36.69], [-7.55, -1.04, 34.53], [-9.06, 0.53, 34.53], [-9.06, 0.54, 32.39], [-7.55, -1.04, 32.37], [-7.56, -1.04, 30.31], [-9.06, 0.54, 30.25], [-9.06, -2.61, 40.9], [-7.55, 2.1, 41.0], [-7.55, 2.1, 38.82], [-9.06, -2.61, 38.83], [-9.06, -2.61, 36.68], [-7.55, 2.1, 36.69], [-7.55, 2.1, 34.53], [-9.06, -2.61, 34.53], [-9.06, -2.62, 32.39], [-7.55, 2.1, 32.37], [-7.54, 2.1, 30.26], [-9.06, -2.63, 30.25], [-3.01, 3.67, 40.9], [-1.5, 2.1, 41.0], [-1.5, 2.1, 38.82], [-3.01, 3.67, 38.83], [-3.01, 3.67, 36.68], [-1.5, 2.1, 36.69], [-1.5, 2.1, 34.53], [-3.01, 3.67, 34.53], [-3.01, 3.68, 32.38], [-1.5, 2.1, 32.37], [-1.49, 2.1, 30.3], [-3.01, 3.68, 30.25], [-3.01, 0.53, 40.9], [-1.5, 5.24, 41.0], [-1.5, 5.25, 38.82], [-3.01, 0.53, 38.83], [-3.01, 0.53, 36.68], [-1.5, 5.24, 36.69], [-1.5, 5.25, 34.53], [-3.01, 0.53, 34.53], [-3.01, 0.53, 32.39], [-1.5, 5.24, 32.37], [-1.5, 5.25, 30.26], [-3.01, 0.52, 30.25], [-6.04, 3.67, 40.9], [-4.52, 2.1, 41.0], [-4.52, 2.1, 38.82], [-6.04, 3.67, 38.83], [-6.03, 3.67, 36.68], [-4.52, 2.1, 36.69], [-4.52, 2.1, 34.53], [-6.04, 3.67, 34.53], [-6.04, 3.67, 32.39], [-4.52, 2.1, 32.37], [-4.51, 2.1, 30.28], [-6.04, 3.67, 30.25], [-6.04, 0.53, 40.9], [-4.52, -1.04, 41.0], [-4.52, -1.04, 38.82], [-6.04, 0.53, 38.83], [-6.03, 0.53, 36.68], [-4.52, -1.04, 36.69], [-4.52, -1.04, 34.53], [-6.04, 0.53, 34.53], [-6.04, 0.54, 32.38], [-4.53, -1.04, 32.37], [-4.53, -1.04, 30.28], [-6.03, 0.54, 30.25]], "relaxed_positions_A": [[-5.45, 1.04, 7.0], [-7.27, -0.01, 8.44], [-7.26, 2.09, 9.87], [-5.44, 1.05, 12.88], [-7.26, 0.0, 14.32], [-7.26, 2.1, 15.76], [-5.44, 1.05, 18.77], [-7.26, 0.0, 20.21], [-7.26, 2.1, 21.64], [-5.46, 1.03, 24.59], [-7.26, -0.0, 26.03], [-7.27, 2.09, 27.48], [-1.82, 1.04, 7.0], [-3.64, -0.01, 8.44], [-3.63, 2.09, 9.87], [-1.81, 1.05, 12.88], [-3.63, 0.0, 14.32], [-3.63, 2.1, 15.76], [-1.81, 1.05, 18.77], [-3.63, 0.0, 20.21], [-3.63, 2.1, 21.64], [-1.82, 1.04, 24.59], [-3.63, -0.0, 26.01], [-3.65, 2.09, 27.47], [-3.63, 4.18, 7.0], [-5.45, 3.13, 8.44], [-5.45, -1.06, 9.87], [-3.63, 4.19, 12.88], [-5.44, 3.14, 14.32], [-5.44, -1.05, 15.76], [-3.63, 4.19, 18.77], [-5.44, 3.14, 20.21], [-5.44, -1.05, 21.64], [-3.61, 4.18, 24.59], [-5.44, 3.14, 26.01], [-5.41, -1.06, 27.47], [-7.26, -2.1, 7.0], [-0.01, 6.27, 8.44], [-0.0, 2.09, 9.87], [-7.26, -2.1, 12.88], [0.0, 0.0, 14.32], [0.0, 2.1, 15.76], [-7.26, -2.1, 18.77], [0.0, 0.0, 20.21], [0.0, 2.1, 21.64], [-7.25, -2.1, 24.58], [-9.07, -3.15, 25.99], [-9.07, -1.06, 27.46], [-0.0, 4.18, 7.0], [-1.82, 3.13, 8.44], [-1.82, 5.23, 9.87], [0.0, 4.19, 12.88], [-1.81, 3.14, 14.32], [-1.81, 5.24, 15.76], [0.0, 4.19, 18.77], [-1.81, 3.14, 20.21], [-1.81, 5.24, 21.64], [-9.07, 1.03, 24.58], [-1.81, 3.14, 26.02], [-1.79, 5.23, 27.48], [-9.06, 0.53, 40.93], [-7.55, -1.04, 41.03], [-7.55, -1.04, 38.85], [-9.06, 0.53, 38.86], [-9.06, 0.54, 36.71], [-7.55, -1.04, 36.72], [-7.55, -1.04, 34.56], [-9.06, 0.53, 34.55], [-9.06, 0.54, 32.42], [-7.55, -1.04, 32.4], [-7.56, -1.04, 30.34], [-9.06, 0.54, 30.26], [-9.06, -2.61, 40.93], [-7.55, 2.11, 41.03], [-7.55, 2.11, 38.85], [-9.06, -2.61, 38.86], [-9.06, -2.61, 36.71], [-7.55, 2.1, 36.72], [-7.55, 2.11, 34.56], [-9.06, -2.61, 34.55], [-9.06, -2.62, 32.42], [-7.55, 2.11, 32.4], [-7.54, 2.11, 30.29], [-9.06, -2.61, 30.26], [-3.01, 3.68, 40.93], [-1.5, 2.11, 41.03], [-1.5, 2.11, 38.85], [-3.01, 3.68, 38.86], [-3.01, 3.68, 36.71], [-1.5, 2.1, 36.72], [-1.5, 2.11, 34.56], [-3.01, 3.68, 34.55], [-3.01, 3.68, 32.42], [-1.5, 2.11, 32.4], [-1.49, 2.11, 30.34], [-3.01, 3.68, 30.26], [-3.01, 0.53, 40.93], [-1.5, 5.25, 41.03], [-1.5, 5.25, 38.85], [-3.01, 0.53, 38.86], [-3.01, 0.54, 36.71], [-1.5, 5.25, 36.72], [-1.5, 5.25, 34.56], [-3.01, 0.53, 34.55], [-3.01, 0.53, 32.42], [-1.5, 5.25, 32.4], [-1.51, 5.25, 30.29], [-3.01, 0.53, 30.26], [-6.04, 3.68, 40.93], [-4.52, 2.11, 41.03], [-4.52, 2.11, 38.85], [-6.04, 3.68, 38.86], [-6.04, 3.68, 36.71], [-4.52, 2.1, 36.72], [-4.52, 2.11, 34.56], [-6.04, 3.68, 34.55], [-6.04, 3.67, 32.42], [-4.52, 2.11, 32.4], [-4.5, 2.11, 30.31], [-6.04, 3.68, 30.26], [-6.04, 0.53, 40.93], [-4.52, -1.04, 41.03], [-4.52, -1.04, 38.85], [-6.04, 0.53, 38.86], [-6.04, 0.54, 36.71], [-4.52, -1.04, 36.72], [-4.53, -1.04, 34.56], [-6.04, 0.53, 34.55], [-6.04, 0.54, 32.42], [-4.52, -1.04, 32.4], [-4.54, -1.04, 30.31], [-6.03, 0.54, 30.26]], "largest_force_eV_per_A": 0.014}, "notes_on_the_results": {"known_limit": "Against measurements of liquid metals on crystals with a gap, this method's works of separation did worse than predicting no change. They are those of ideal, clean faces, and can be many times the measured ones, above all on diamond, SiC and nitrides. ", "warnings": ["The Fermi level has reached r²SCAN's own conduction band, whose carriers hold it back, so the barriers are less sure. The edges are read just behind the relaxed atoms."]}, "run_times": ["structure search with the learned potential PET-MAD and D3 (132 atoms): 165 s on 16 vCPUs (AMD EPYC).", "r²SCAN+rVV10 potentials and edges of a bulk crystal in our DFT code (3 atoms): 5 s on 16 vCPUs (AMD EPYC).", "HSE06 band edges of a bulk crystal in our DFT code (3 atoms): 8 s on 16 vCPUs (AMD EPYC).", "r²SCAN+rVV10 relaxation of a slab in our DFT code, 3 runs (60 to 132 atoms): 33 to 1,203 s each on 16 vCPUs (AMD EPYC, Intel Xeon).", "r²SCAN+rVV10 single point of a slab in our DFT code, 3 runs (60 to 132 atoms): 31 to 644 s each on 16 vCPUs (AMD EPYC, Intel Xeon)."]}